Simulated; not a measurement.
{"material": "Pnnm CaBr₂(010) on Pm-3m RbCaF₃(100)", "family": "junctions of semiconductors and insulators", "design": {"substrate": "RbCaF3", "film": "CaBr2", "fit": 1}, "method": "One abrupt interface between two stoichiometric slabs in vacuum, at 0 K, with the film strained to the substrate. Each crystal was relaxed beforehand in r²SCAN+rVV10 in VASP. The learned potential PET-MAD ranked its faces and endings, and with D3 chose the arrangement, and but for a ferromagnet set the film's thinning and inner displacements and each slab's far face, which DFT holds as they are. r²SCAN+rVV10 in our DFT code (PAW, 480 eV, dipole correction) relaxed up to 6 Å on each side of the interface, and the same atoms of each slab alone, for up to three pairs of endings. The values are those of the pair with the highest work of separation less what its two cuts cost in the potential. Band edges are those of the unstrained bulk crystals in HSE06, plus any spin–orbit shift from r²SCAN in VASP, lined up by the atoms' potentials in each slab's middle, and followed to the interface along any field there.", "check_against_measurements": {"summary": "The valence offsets were compared with published measurements on 103 pairs, whatever face was measured, and the conduction offsets on 40, many of them derived from measured gaps. They were 0.91 and 0.93 eV off (root mean square). Half of the valence offsets were within 0.38 eV, but 19 missed by over 1 eV, and the worst by 3.9 eV. Sorted afterwards, those with a face that is said to be made neutral by a partly filled plane, or with a warning of a field, did no better than predicting no change, and those with a gap of over 6 eV were about 1.2 eV off. The work and the dipole are unchecked. About a fifth of the library was added after this comparison: most of its magnets, ordered alloys and semimetals, every crystal of over 24 atoms, and those with Pr, Nd or a noble gas.", "properties": {"valence offset": {"bar": "missed, with a mean error in a change of 0.92 eV, against a bar of 0.35 and 1.76 for predicting no change", "least_change_taken_as_resolved": "0.95 eV"}, "conduction offset": {"bar": "missed, with a mean error in a change of 0.70 eV, against a bar of 0.35 and 1.42 for predicting no change", "least_change_taken_as_resolved": "0.95 eV"}}}, "known_limit": "Where a line on other endings gives only their values, their warnings weren't printed. Such an ending may have a field, charge in its bands, next to no gap or rearranged atoms, as about half of those in a test of junctions did.", "warnings": ["Nothing tests whether the two crystals would react, or whether this interface could be grown. Other faces, endings or oxygen contents can give very different values."], "substrate": {"formula": "RbCaF3", "space_group": "Pm-3m", "lattice_lengths_A": [4.438, 4.438, 4.438], "face": "(100)", "cells_in_the_ending": 1, "outer_planes_before_relaxing": "CaF₂, RbF at 2.2 Å", "hse06_gap_eV": 8.72, "spin_orbit_coupling_included": true, "bare_ionisation_energy_eV": 8.14, "bare_electron_affinity_eV": -0.58}, "film": {"formula": "CaBr2", "space_group": "Pnnm", "lattice_lengths_A": [6.596, 6.896, 4.333], "face": "(010)", "cells_in_the_ending": 1, "outer_planes_before_relaxing": "Br, Ca at 1.2 Å, Br at 2.4 Å", "hse06_gap_eV": 5.89, "spin_orbit_coupling_included": true, "bare_ionisation_energy_eV": 8.15, "bare_electron_affinity_eV": 2.26}, "fit": "2 cells of CaBr₂(010) on 3 of RbCaF₃(100), with [001] along [010], in 59.1 Å² and 111 atoms; the film is strained by +2.4% and +0.9% in the plane and −1.9% along its normal", "values": {"valence_offset_eV": 4.14, "conduction_offset_eV": 1.31, "work_of_separation_J_per_m2": 0.45, "shortest_distance_across_A": 2.39, "interface_dipole_eV": 4.15, "alignment": "staggered (type II), with the lower conduction edge in RbCaF₃ and the higher valence edge in CaBr₂"}, "standard_errors": {}, "definitions": {"valence_offset_eV": "The film's valence edge less the substrate's.", "conduction_offset_eV": "The film's conduction edge less the substrate's.", "work_of_separation_J_per_m2": "The energy to part the interface into two relaxed slabs, with the film still strained.", "shortest_distance_across_A": "The shortest distance between an atom of the substrate and one of the film.", "interface_dipole_eV": "How far joining raises the film's levels against the substrate's, from where a common vacuum level puts them."}, "search": ["the learned potential PET-MAD, with D3's dispersion, relaxed 32 placings of 2 pairs of endings, and has a work of separation of 0.58 J/m² for this one", "RbCaF₃ ends, before relaxing and in one cell of its face, in CaF₂, RbF at 2.2 Å", "CaBr₂ ends, before relaxing and in one cell of its face, in Br, Ca at 1.2 Å, Br at 2.4 Å"], "other_endings": ["in the same DFT with RbCaF₃ ending in RbF, CaF₂ at 2.2 Å, which ranks 0.07 J/m² behind: valence offset +2.95 eV, conduction offset +0.12 eV, dipole +2.59 eV and work of separation 0.38 J/m²"], "bonding": "shortest distance across 2.39 Å (Ca–F, the film's atom first); contacts within 1.17 times their covalent radii and 0.7 Å of both atoms' shortest: Ca–F 6.8 per nm² at 2.39–2.71 Å, Br–Ca 6.8 per nm² at 2.70–3.27 Å", "structure": {"cell_A": [[4.438, 0.0, 0.0], [0.0, 13.313, 0.0], [0.0, 0.0, 56.0]], "symbols": "Rb F Ca F F Rb F Ca F F Rb F Ca F F Rb F Ca F F Rb F Ca F F Rb F Ca F F Rb F Ca F F Rb F Ca F F Rb F Ca F F Rb F Ca F F Rb F Ca F F Rb F Ca F F Rb F Ca F F Rb F Ca F F Rb F Ca F F Br Ca Br Br Ca Br Br Ca Br Br Ca Br Br Ca Br Br Ca Br Br Ca Br Br Ca Br Br Ca Br Br Ca Br Br Ca Br Br Ca Br", "substrate_atoms": 75, "positions_from_the_learned_potential_A": [[4.44, 13.31, 7.81], [2.22, 2.22, 7.59], [2.21, 2.22, 9.8], [4.43, 2.21, 9.83], [2.21, 13.31, 9.83], [4.43, 13.31, 12.06], [2.22, 2.22, 12.03], [2.22, 2.22, 14.24], [0.0, 2.22, 14.24], [2.22, 0.0, 14.24], [0.0, 0.0, 16.46], [2.22, 2.22, 16.46], [2.22, 2.22, 18.68], [0.0, 2.22, 18.68], [2.22, 0.0, 18.68], [0.0, 0.0, 20.9], [2.22, 2.22, 20.9], [2.22, 2.22, 23.12], [0.0, 2.22, 23.12], [2.22, 0.0, 23.12], [4.43, 0.04, 25.27], [2.22, 2.01, 25.44], [2.22, 2.35, 27.69], [4.44, 1.82, 27.98], [2.24, 0.07, 27.87], [4.44, 4.44, 7.81], [2.22, 6.66, 7.59], [2.21, 6.65, 9.8], [4.43, 6.65, 9.83], [2.21, 4.44, 9.83], [4.43, 4.43, 12.06], [2.22, 6.66, 12.03], [2.22, 6.66, 14.24], [0.0, 6.66, 14.24], [2.22, 4.44, 14.24], [0.0, 4.44, 16.46], [2.22, 6.66, 16.46], [2.22, 6.66, 18.68], [0.0, 6.66, 18.68], [2.22, 4.44, 18.68], [0.0, 4.44, 20.9], [2.22, 6.66, 20.9], [2.22, 6.66, 23.12], [0.0, 6.66, 23.12], [2.22, 4.44, 23.12], [4.42, 4.42, 25.12], [2.25, 6.78, 25.35], [2.22, 6.62, 27.55], [4.43, 6.69, 28.28], [2.2, 4.45, 26.78], [4.44, 8.87, 7.81], [2.22, 11.1, 7.59], [2.21, 11.09, 9.8], [4.43, 11.09, 9.83], [2.21, 8.88, 9.83], [4.43, 8.87, 12.06], [2.22, 11.1, 12.03], [2.22, 11.09, 14.24], [0.0, 11.09, 14.24], [2.22, 8.88, 14.24], [0.0, 8.88, 16.46], [2.22, 11.09, 16.46], [2.22, 11.09, 18.68], [0.0, 11.09, 18.68], [2.22, 8.88, 18.68], [0.0, 8.88, 20.9], [2.22, 11.09, 20.9], [2.22, 11.09, 23.12], [0.0, 11.09, 23.12], [2.22, 8.88, 23.12], [4.43, 8.9, 25.21], [2.21, 11.21, 25.33], [2.21, 11.05, 27.5], [4.43, 11.61, 27.58], [2.2, 8.84, 27.22], [4.42, 8.25, 48.41], [2.2, 9.46, 47.13], [4.42, 11.19, 46.18], [2.2, 7.77, 44.85], [4.42, 12.84, 43.83], [2.2, 11.36, 42.67], [4.42, 8.04, 41.63], [2.2, 9.51, 40.45], [4.42, 10.99, 39.28], [2.2, 7.66, 38.24], [4.42, 12.84, 37.07], [2.2, 11.36, 35.9], [4.42, 8.04, 34.86], [2.2, 9.66, 33.66], [4.41, 11.24, 32.92], [2.22, 7.91, 31.22], [4.4, 13.17, 29.38], [2.19, 11.29, 30.19], [4.42, 1.6, 48.41], [2.2, 2.8, 47.13], [4.42, 4.53, 46.18], [2.2, 1.11, 44.85], [4.42, 6.18, 43.83], [2.2, 4.7, 42.67], [4.42, 1.38, 41.63], [2.2, 2.85, 40.45], [4.42, 4.33, 39.28], [2.2, 1.0, 38.24], [4.42, 6.18, 37.07], [2.2, 4.7, 35.9], [4.42, 1.38, 34.86], [2.2, 2.78, 33.62], [4.42, 4.47, 32.8], [2.21, 1.4, 30.93], [4.43, 6.24, 30.58], [2.22, 4.63, 29.73]], "relaxed_positions_A": [[4.44, 13.31, 7.81], [2.22, 2.22, 7.59], [2.21, 2.22, 9.8], [4.43, 2.21, 9.83], [2.21, 13.31, 9.83], [4.43, 13.31, 12.06], [2.22, 2.22, 12.03], [2.22, 2.22, 14.24], [0.0, 2.22, 14.24], [2.22, 0.0, 14.24], [0.0, 0.0, 16.46], [2.22, 2.22, 16.46], [2.22, 2.22, 18.68], [0.0, 2.22, 18.68], [2.22, 0.0, 18.68], [0.0, 0.0, 20.9], [2.22, 2.22, 20.9], [2.22, 2.22, 23.12], [0.0, 2.22, 23.12], [2.22, 0.0, 23.12], [4.43, 0.06, 25.32], [2.22, 2.04, 25.4], [2.22, 2.36, 27.69], [4.44, 1.79, 27.9], [2.24, 0.07, 27.74], [4.44, 4.44, 7.81], [2.22, 6.66, 7.59], [2.21, 6.65, 9.8], [4.43, 6.65, 9.83], [2.21, 4.44, 9.83], [4.43, 4.43, 12.06], [2.22, 6.66, 12.03], [2.22, 6.66, 14.24], [0.0, 6.66, 14.24], [2.22, 4.44, 14.24], [0.0, 4.44, 16.46], [2.22, 6.66, 16.46], [2.22, 6.66, 18.68], [0.0, 6.66, 18.68], [2.22, 4.44, 18.68], [0.0, 4.44, 20.9], [2.22, 6.66, 20.9], [2.22, 6.66, 23.12], [0.0, 6.66, 23.12], [2.22, 4.44, 23.12], [4.43, 4.4, 25.14], [2.24, 6.77, 25.33], [2.22, 6.62, 27.55], [4.43, 6.7, 28.22], [2.21, 4.45, 26.75], [4.44, 8.87, 7.81], [2.22, 11.1, 7.59], [2.21, 11.09, 9.8], [4.43, 11.09, 9.83], [2.21, 8.88, 9.83], [4.43, 8.87, 12.06], [2.22, 11.1, 12.03], [2.22, 11.09, 14.24], [0.0, 11.09, 14.24], [2.22, 8.88, 14.24], [0.0, 8.88, 16.46], [2.22, 11.09, 16.46], [2.22, 11.09, 18.68], [0.0, 11.09, 18.68], [2.22, 8.88, 18.68], [0.0, 8.88, 20.9], [2.22, 11.09, 20.9], [2.22, 11.09, 23.12], [0.0, 11.09, 23.12], [2.22, 8.88, 23.12], [4.43, 8.89, 25.25], [2.22, 11.2, 25.3], [2.21, 11.04, 27.48], [4.43, 11.6, 27.54], [2.21, 8.84, 27.15], [4.43, 8.22, 48.37], [2.21, 9.42, 47.1], [4.42, 11.15, 46.15], [2.2, 7.73, 44.81], [4.42, 12.8, 43.79], [2.2, 11.32, 42.63], [4.42, 8.0, 41.59], [2.2, 9.48, 40.42], [4.42, 10.95, 39.25], [2.2, 7.62, 38.2], [4.42, 12.8, 37.03], [2.2, 11.32, 35.86], [4.42, 8.0, 34.82], [2.2, 9.61, 33.66], [4.42, 11.16, 32.84], [2.22, 7.94, 31.13], [4.41, 13.16, 29.36], [2.2, 11.32, 30.16], [4.43, 1.56, 48.37], [2.21, 2.77, 47.1], [4.42, 4.49, 46.15], [2.2, 1.08, 44.81], [4.42, 6.15, 43.79], [2.2, 4.67, 42.63], [4.42, 1.35, 41.59], [2.2, 2.82, 40.42], [4.42, 4.3, 39.25], [2.2, 0.97, 38.2], [4.42, 6.14, 37.03], [2.2, 4.67, 35.86], [4.42, 1.35, 34.82], [2.21, 2.78, 33.64], [4.43, 4.43, 32.74], [2.2, 1.42, 30.82], [4.43, 6.24, 30.56], [2.22, 4.64, 29.71]], "largest_force_eV_per_A": 0.027}, "run_times": ["structure search with the learned potential PET-MAD and D3 (111 atoms): 214 s on 16 vCPUs (Intel Xeon).", "r²SCAN+rVV10 potentials and edges of a bulk crystal in our DFT code, 2 runs (5 to 6 atoms): 3 to 4 s each on 16 vCPUs (AMD EPYC).", "HSE06 band edges of a bulk crystal in our DFT code, 2 runs (5 to 6 atoms): 7 s each on 16 vCPUs (AMD EPYC, Intel Xeon).", "r²SCAN+rVV10 relaxation of a slab in our DFT code, 5 runs (36 to 111 atoms): 32 to 506 s each on 16 vCPUs (AMD EPYC).", "r²SCAN+rVV10 single point of a slab in our DFT code, 5 runs (36 to 111 atoms): 16 to 174 s each on 16 vCPUs (AMD EPYC, Intel Xeon)."]}